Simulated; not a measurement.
{"material": "P-1 HfZrO₄(001) [baddeleyite (001)] on Pnma Sr₃SiO(010)", "family": "junctions of semiconductors and insulators", "design": {"substrate": "Sr3SiO", "film": "HfZrO4", "fit": 1}, "method": "One abrupt interface between two stoichiometric slabs in vacuum, at 0 K, with the film strained to the substrate. Indices are on the axes of each space group's standard setting. Each crystal was relaxed beforehand in r²SCAN+rVV10 in VASP. The learned potential PET-MAD ranked its faces and endings, and with D3 chose the arrangement, and but for magnetic metals and some other magnets set the film's thinning and inner displacements and each slab's far face, which DFT holds as they are. r²SCAN+rVV10 in our DFT code (PAW, 480 eV, dipole correction) relaxed up to 6 Å on each side of the interface, and the same atoms of each slab alone, for up to three pairs of endings. The values are those of the pair with the highest work of separation less the cost of its two cuts, which is the potential's less what the bare slabs gain in DFT. Band edges are those of the unstrained bulk crystals in HSE06, plus any spin–orbit shift from r²SCAN in VASP, lined up by the atoms' potentials in each slab's middle, and followed to the interface along any field there.", "check_against_measurements": {"summary": "The valence offsets were compared with published measurements on 103 pairs, whatever face was measured, and the conduction offsets on 40, many of them derived from measured gaps. They were 0.91 and 0.93 eV off (root mean square). Half of the valence offsets were within 0.38 eV, but 19 missed by over 1 eV, and the worst by 3.9 eV. Sorted afterwards, those with a face that is said to be made neutral by a partly filled plane, or with a warning of a field, did no better than predicting no change, and those with a gap of over 6 eV were about 1.2 eV off. The work and the dipole are unchecked. About a fifth of the library was added after this comparison: most of its magnets, ordered alloys and semimetals, every crystal of over 24 atoms, and those with Pr, Nd or a noble gas.", "properties": {"valence offset": {"bar": "missed, with a mean error in a change of 0.92 eV, against a bar of 0.35 and 1.76 for predicting no change", "least_change_taken_as_resolved": "0.95 eV"}, "conduction offset": {"bar": "missed, with a mean error in a change of 0.70 eV, against a bar of 0.35 and 1.42 for predicting no change", "least_change_taken_as_resolved": "0.95 eV"}}}, "warnings": ["HfZrO₄ is a small ordered cell, which stands for a crystal whose mixed atoms are usually disordered. Its gap and band edges may differ from a random one's by a few tenths of an eV.", "Nothing tests how far the two crystals would react in time, or whether this interface could be grown. Other faces, endings or oxygen contents can give very different values."], "caution": "Some of these results are doubtful; see the notes after them.", "substrate": {"formula": "Sr3SiO", "space_group": "Pnma", "lattice_lengths_A": [7.107, 10.057, 7.12], "face": "(010)", "cells_in_the_ending": 1, "outer_planes_before_relaxing": "Sr₂O, Sr₂Si₂ at 2.5 Å (the cut goes through a plane of Sr₄O₂, and leaves it partly filled, with Sr₂O)", "on_the_relaxed_bare_face": "each element's outermost atom lies at a depth of 0.0 Å for O, 0.2 Å for Sr and 2.4 Å for Si", "hse06_gap_eV": 0.68, "r2scan_rvv10_gap_without_spin_orbit_coupling_eV": 0.47, "spin_orbit_coupling_included": true, "bare_ionisation_energy_eV": 2.26, "bare_electron_affinity_eV": 1.58}, "film": {"formula": "HfZrO4", "space_group": "P-1", "lattice_lengths_A": [5.118, 5.194, 5.295], "face": "(001)", "cells_in_the_ending": 1, "outer_planes_before_relaxing": "O, ZrO at 0.8 Å, HfO at 1.6 Å, O₂ at 2.5 Å (the cut goes through a plane of O₂, and leaves it partly filled, with O)", "on_the_relaxed_bare_face": "each element's outermost atom lies at a depth of 0.0 Å for O, 0.9 Å for Zr and 1.2 Å for Hf", "note": "The lattice lengths are the unstrained crystal's, and the bare levels the strained film's.", "hse06_gap_eV": 5.37, "r2scan_rvv10_gap_without_spin_orbit_coupling_eV": 4.29, "spin_orbit_coupling_included": true, "bare_ionisation_energy_eV": 8.34, "bare_electron_affinity_eV": 2.97}, "fit": "2 cells of HfZrO₄(001) on 1 of Sr₃SiO(010), with [1-10] along [100], in 50.6 Å² and 146 atoms; the film is strained by −1.7% and −3.1% in the plane and +2.3% along its normal", "values": {"valence_offset_eV": -4.67, "conduction_offset_eV": 0.01, "work_of_separation_J_per_m2": 1.42, "shortest_distance_across_A": 1.99, "interface_dipole_eV": 1.4, "alignment": "between types I and II, as the two conduction edges are nearly level"}, "standard_errors": {"work_of_separation_J_per_m2": 0.02, "valence_offset_eV": 0.1, "conduction_offset_eV": 0.1, "interface_dipole_eV": 0.06, "shortest_distance_across_A": 0.02}, "definitions": {"valence_offset_eV": "The film's valence edge less the substrate's.", "conduction_offset_eV": "The film's conduction edge less the substrate's.", "work_of_separation_J_per_m2": "The energy to part the interface into two relaxed slabs, with the film still strained.", "shortest_distance_across_A": "The shortest distance between an atom of the substrate and one of the film.", "interface_dipole_eV": "How far joining raises the film's levels against the substrate's, from where a common vacuum level puts them.", "standard_errors": "Rough allowances for tied endings, a field in a slab, charge in r²SCAN's bands or a semimetal's gap on the k-mesh. They aren't statistical, and leave out the method's own error."}, "search": ["the learned potential PET-MAD, with D3's dispersion, relaxed 64 placings of 2 pairs of endings, and has a work of separation of 1.60 J/m² for this one", "Sr₃SiO ends, before relaxing and in one cell of its face, in Sr₂O, Sr₂Si₂ at 2.5 Å (the cut goes through a plane of Sr₄O₂, and leaves it partly filled, with Sr₂O)", "HfZrO₄ ends, before relaxing and in one cell of its face, in O, ZrO at 0.8 Å, HfO at 1.6 Å, O₂ at 2.5 Å (the cut goes through a plane of O₂, and leaves it partly filled, with O)", "HfZrO₄'s indices are on its ordered cell's axes, and its (001) is the (001) face of its parent baddeleyite"], "other_endings": ["in the same DFT with HfZrO₄ ending in O, HfO at 0.8 Å, ZrO at 1.5 Å, O₂ at 2.5 Å (the cut goes through a plane of O₂, and leaves it partly filled, with O), which ranks 0.02 J/m² behind: valence offset −4.87 eV, conduction offset −0.18 eV, dipole +1.29 eV and work of separation 1.45 J/m², with a bare ionisation energy of 8.42 eV for HfZrO₄ and Hf–O nearest across (its joined cell's furthest atom, of O, moved 1.01 Å; less sure, for charge in r²SCAN's own bands and states deep in a bare slab's gap)", "another pair of endings ties with the first, in this ranking or in the potential's alone, so its values could have come first"], "bonding": "shortest distance across 1.99 Å (Zr–O, the film's atom first); contacts within 1.17 times their covalent radii and 0.7 Å of both atoms' shortest: Zr–O 2.0 per nm² at 1.99 Å, O–Sr 7.9 per nm² at 2.45–2.73 Å", "structure": {"cell_A": [[7.107, 0.0, 0.0], [0.0, 7.12, 0.0], [0.0, 0.0, 60.48]], "symbols": "O Sr Sr Sr Sr Si Si Sr Sr O O Sr Sr Sr Sr Si Si Sr Sr O O Sr Sr Sr Sr Si Si Sr Sr O O Sr Sr Sr Sr Si Si Sr Sr O O Sr Sr Sr Sr Si Si Sr Sr O O O Zr Hf O O O O Hf Zr O O O O Zr Hf O O O O Hf Zr O O O O Zr Hf O O O O Hf Zr O O O O Zr Hf O O O O Hf Zr O O O O Zr Hf O O O O Hf Zr O O O O Zr Hf O O O O Hf Zr O O O O Zr Hf O O O O Hf Zr O O O O Zr Hf O O O O Hf Zr O O", "substrate_atoms": 50, "positions_from_the_learned_potential_A": [[3.63, 3.91, 6.59], [2.03, 5.37, 6.85], [5.49, 5.0, 6.79], [7.01, 0.6, 8.91], [3.47, 2.8, 8.63], [3.83, 6.9, 8.94], [0.22, 3.66, 8.97], [5.52, 5.11, 11.06], [1.99, 5.5, 11.05], [0.02, 0.05, 11.38], [3.57, 3.51, 11.45], [1.6, 1.99, 11.73], [5.12, 1.58, 11.72], [0.04, 6.72, 13.92], [3.6, 3.96, 13.92], [3.44, 0.02, 13.92], [6.99, 3.54, 13.92], [5.15, 1.6, 16.15], [1.6, 1.96, 16.15], [3.55, 3.56, 16.44], [0.0, 0.0, 16.44], [1.95, 5.52, 16.73], [5.51, 5.16, 16.73], [7.06, 0.4, 18.95], [3.51, 3.16, 18.95], [3.67, 7.1, 18.95], [0.12, 3.58, 18.95], [5.51, 5.16, 21.17], [1.95, 5.52, 21.17], [0.0, 0.0, 21.46], [3.55, 3.56, 21.46], [1.6, 1.96, 21.75], [5.15, 1.6, 21.75], [0.04, 6.72, 23.98], [3.6, 3.96, 23.98], [3.44, 0.02, 23.98], [6.99, 3.54, 23.98], [5.11, 1.58, 26.2], [1.6, 1.99, 26.21], [3.57, 3.51, 26.45], [0.01, 0.05, 26.53], [1.98, 5.49, 26.87], [5.5, 5.11, 26.87], [6.96, 0.63, 29.0], [3.42, 2.81, 29.33], [3.82, 6.95, 28.9], [0.26, 3.65, 28.88], [5.68, 4.9, 31.23], [2.13, 5.52, 31.14], [3.69, 3.73, 31.6], [5.86, 3.58, 53.89], [2.16, 3.4, 53.63], [4.08, 3.62, 52.99], [0.39, 3.53, 52.69], [4.14, 1.88, 52.13], [0.07, 1.66, 51.78], [5.68, 3.74, 51.26], [1.57, 3.5, 50.82], [5.43, 1.91, 50.34], [1.67, 1.7, 49.95], [3.63, 1.99, 49.5], [6.9, 1.34, 48.98], [5.53, 3.42, 48.64], [1.7, 2.71, 48.01], [3.66, 3.12, 47.67], [6.96, 2.87, 47.23], [0.29, 4.83, 46.89], [6.64, 1.02, 46.24], [5.19, 3.19, 45.99], [0.88, 2.94, 45.34], [4.86, 1.33, 45.0], [1.06, 1.09, 44.57], [6.58, 5.05, 44.23], [6.3, 0.76, 43.57], [4.94, 2.84, 43.32], [1.11, 2.1, 42.66], [6.62, 6.07, 42.32], [6.37, 2.27, 41.89], [6.8, 4.22, 41.55], [6.05, 0.41, 40.9], [4.59, 2.58, 40.65], [0.29, 2.33, 40.0], [0.72, 4.28, 39.66], [0.47, 0.48, 39.23], [5.98, 4.45, 38.88], [5.71, 0.17, 38.21], [4.31, 2.25, 37.85], [0.49, 1.56, 37.35], [6.04, 5.47, 37.01], [5.77, 1.66, 36.56], [6.13, 3.63, 36.18], [2.01, 3.39, 35.58], [4.11, 1.95, 34.85], [7.1, 1.7, 34.73], [0.16, 3.66, 34.39], [0.14, 7.06, 34.0], [5.6, 3.95, 33.4], [1.51, 4.04, 33.0], [2.31, 0.02, 53.89], [5.71, 6.96, 53.63], [0.53, 0.06, 52.99], [3.95, 7.09, 52.69], [0.59, 5.44, 52.13], [3.63, 5.22, 51.78], [2.13, 0.18, 51.26], [5.13, 7.06, 50.82], [1.88, 5.47, 50.34], [5.22, 5.26, 49.95], [0.07, 5.55, 49.5], [3.35, 4.9, 48.98], [1.97, 6.98, 48.64], [5.25, 6.27, 48.01], [0.11, 6.68, 47.67], [3.41, 6.43, 47.23], [3.84, 1.27, 46.89], [3.09, 4.58, 46.24], [1.63, 6.75, 45.99], [4.43, 6.5, 45.34], [1.31, 4.89, 45.0], [4.61, 4.65, 44.57], [3.02, 1.49, 44.23], [2.74, 4.32, 43.57], [1.39, 6.4, 43.32], [4.66, 5.66, 42.66], [3.07, 2.51, 42.32], [2.82, 5.83, 41.89], [3.25, 0.66, 41.55], [2.5, 3.97, 40.9], [1.04, 6.14, 40.65], [3.84, 5.89, 40.0], [4.27, 0.72, 39.66], [4.02, 4.04, 39.23], [2.43, 0.89, 38.88], [2.16, 3.72, 38.2], [0.82, 5.83, 37.92], [4.07, 5.19, 37.37], [2.43, 1.89, 36.95], [2.28, 5.22, 36.55], [2.58, 0.11, 35.96], [5.51, 6.97, 35.58], [0.49, 5.53, 35.28], [3.51, 5.25, 34.67], [3.83, 0.04, 34.2], [3.53, 3.56, 33.64], [2.01, 0.08, 33.11], [5.55, 6.92, 32.92]], "relaxed_positions_A": [[3.63, 3.91, 6.59], [2.03, 5.37, 6.85], [5.49, 5.0, 6.79], [7.01, 0.6, 8.91], [3.47, 2.8, 8.63], [3.83, 6.9, 8.94], [0.22, 3.66, 8.97], [5.52, 5.11, 11.06], [1.99, 5.5, 11.05], [0.02, 0.05, 11.38], [3.57, 3.51, 11.45], [1.6, 1.99, 11.73], [5.12, 1.58, 11.72], [0.04, 6.72, 13.92], [3.6, 3.96, 13.92], [3.44, 0.02, 13.92], [6.99, 3.54, 13.92], [5.15, 1.6, 16.15], [1.6, 1.96, 16.15], [3.55, 3.56, 16.44], [0.0, 0.0, 16.44], [1.95, 5.52, 16.73], [5.51, 5.16, 16.73], [7.06, 0.4, 18.95], [3.51, 3.16, 18.95], [3.67, 7.1, 18.95], [0.12, 3.58, 18.95], [5.51, 5.16, 21.17], [1.95, 5.52, 21.17], [0.0, 0.0, 21.46], [3.55, 3.56, 21.46], [1.6, 1.96, 21.75], [5.15, 1.6, 21.75], [0.04, 6.72, 23.98], [3.6, 3.96, 23.98], [3.44, 0.02, 23.98], [6.99, 3.54, 23.98], [5.15, 1.6, 26.15], [1.64, 1.96, 26.16], [3.58, 3.5, 26.48], [0.02, 0.06, 26.53], [1.96, 5.46, 26.83], [5.49, 5.14, 26.82], [7.08, 0.62, 28.94], [3.55, 2.85, 29.23], [3.77, 6.91, 28.93], [0.21, 3.71, 28.93], [5.51, 5.15, 31.1], [2.0, 5.38, 31.08], [3.71, 3.72, 31.59], [5.85, 3.57, 53.86], [2.14, 3.39, 53.6], [4.07, 3.61, 52.96], [0.38, 3.52, 52.67], [4.12, 1.86, 52.1], [0.06, 1.65, 51.76], [5.67, 3.72, 51.24], [1.56, 3.49, 50.79], [5.42, 1.9, 50.32], [1.65, 1.69, 49.92], [3.61, 1.98, 49.48], [6.89, 1.33, 48.96], [5.51, 3.41, 48.62], [1.68, 2.7, 47.98], [3.65, 3.1, 47.64], [6.95, 2.86, 47.21], [0.27, 4.82, 46.86], [6.63, 1.01, 46.22], [5.17, 3.17, 45.97], [0.86, 2.92, 45.32], [4.85, 1.32, 44.98], [1.04, 1.08, 44.54], [6.56, 5.04, 44.2], [6.28, 0.75, 43.55], [4.93, 2.83, 43.3], [1.09, 2.09, 42.64], [6.61, 6.06, 42.3], [6.36, 2.26, 41.87], [6.79, 4.21, 41.52], [6.04, 0.4, 40.87], [4.58, 2.57, 40.62], [0.27, 2.32, 39.98], [0.7, 4.27, 39.63], [0.45, 0.47, 39.2], [5.97, 4.43, 38.86], [5.69, 0.16, 38.22], [4.31, 2.24, 37.86], [0.47, 1.54, 37.33], [6.02, 5.47, 36.96], [5.76, 1.67, 36.5], [6.12, 3.62, 36.16], [1.96, 3.39, 35.64], [4.09, 1.96, 34.86], [7.06, 1.7, 34.69], [0.17, 3.66, 34.34], [0.03, 7.04, 33.94], [5.65, 4.11, 33.36], [1.6, 3.99, 33.06], [2.29, 0.01, 53.86], [5.69, 6.95, 53.6], [0.52, 0.05, 52.96], [3.93, 7.08, 52.67], [0.57, 5.42, 52.1], [3.61, 5.21, 51.76], [2.11, 0.16, 51.24], [5.11, 7.05, 50.79], [1.86, 5.46, 50.32], [5.21, 5.25, 49.92], [0.06, 5.54, 49.48], [3.34, 4.89, 48.96], [1.96, 6.97, 48.62], [5.24, 6.26, 47.98], [0.09, 6.66, 47.64], [3.4, 6.42, 47.21], [3.82, 1.26, 46.86], [3.07, 4.57, 46.22], [1.62, 6.73, 45.97], [4.42, 6.48, 45.32], [1.29, 4.88, 44.98], [4.6, 4.64, 44.54], [3.01, 1.48, 44.2], [2.73, 4.31, 43.55], [1.37, 6.39, 43.3], [4.65, 5.65, 42.64], [3.06, 2.5, 42.3], [2.8, 5.82, 41.87], [3.23, 0.65, 41.52], [2.48, 3.96, 40.87], [1.03, 6.13, 40.62], [3.83, 5.88, 39.98], [4.26, 0.71, 39.63], [4.01, 4.03, 39.2], [2.42, 0.87, 38.86], [2.15, 3.71, 38.23], [0.8, 5.8, 37.92], [4.06, 5.16, 37.37], [2.41, 1.89, 36.92], [2.28, 5.23, 36.51], [2.6, 0.11, 36.0], [5.49, 6.96, 35.58], [0.48, 5.54, 35.26], [3.51, 5.25, 34.68], [3.74, 0.03, 34.16], [3.61, 3.57, 33.57], [1.95, 0.02, 33.15], [5.41, 6.98, 32.92]], "largest_force_eV_per_A": 0.074}, "notes_on_the_results": {"warnings": ["Alone, the slab of Sr₃SiO has states deep in its gap, as a face that isn't fully reconstructed does. Its bare levels, the dipole and the work may therefore be far from a real surface's, and so may the line-up where the crystals hardly bond.", "In the slab of HfZrO₄, the elements' potentials have shifted from the bulk's by amounts that differ by 0.32 eV, and their mean places its edges.", "HfZrO₄'s bare levels, and so the dipole, are those of its partly filled plane, and may be far from a real surface's. So may the line-up, where the crystals hardly bond."]}, "run_times": ["structure search with the learned potential PET-MAD and D3 (146 atoms): 397 s on 16 vCPUs (AMD EPYC).", "r²SCAN+rVV10 potentials and edges of a bulk crystal in our DFT code, 2 runs (12 to 20 atoms): 6 to 8 s each on 16 vCPUs (AMD EPYC).", "HSE06 band edges of a bulk crystal in our DFT code (20 atoms): 11 s on 60 vCPUs (AMD EPYC).", "HSE06 band edges of a bulk crystal in our DFT code (12 atoms): 9 s on 16 vCPUs (AMD EPYC).", "r²SCAN+rVV10 relaxation of a slab in our DFT code, 5 runs (50 to 146 atoms): 46 to 427 s each on 16 vCPUs (AMD EPYC).", "r²SCAN+rVV10 single point of a slab in our DFT code, 5 runs (50 to 146 atoms): 58 to 333 s each on 16 vCPUs (AMD EPYC)."]}